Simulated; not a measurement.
{"material": "Fm-3m Pt(100) on P4/nmm WO₃(001)", "family": "metals on semiconductors and insulators", "design": {"substrate": "WO3", "film": "Pt", "fit": 1}, "method": "One abrupt interface between two stoichiometric slabs in vacuum, at 0 K, with the film strained to the substrate. Indices are on the axes of each space group's standard setting. Each crystal was relaxed beforehand in r²SCAN+rVV10 in VASP. The learned potential PET-MAD ranked its faces and endings, and with D3 chose the arrangement, and but for magnetic metals and some other magnets set the film's thinning and inner displacements and each slab's far face, which DFT holds as they are. r²SCAN+rVV10 in our DFT code (PAW, 480 eV, dipole correction) relaxed up to 6 Å on each side of the interface, and the same atoms of each slab alone, for up to three pairs of endings. The values are those of the pair with the highest work of separation less the cost of its two cuts, which is the potential's less what the bare slabs gain in DFT. Band edges are those of the unstrained bulk crystals in HSE06, plus any spin–orbit shift from r²SCAN in VASP, lined up by the atoms' potentials in each slab's middle, and followed to the interface along any field there.", "check_against_measurements": {"summary": "The barriers were compared with published measurements on 249 pairs, whatever face was measured and with a pair's two barriers related by its measured gap, and were 0.45 eV off for electrons and 0.53 for holes (root mean square), with the largest misses on wide gaps. Their differences between two substrates under one metal beat predicting none, though for electrons only narrowly without the gaps of over 5 eV, but those between two metals on one substrate didn't: they were 0.44 eV off against 0.38, though 70% of those measured at 0.2 eV or more had the right sign. The works were compared with those of 62 pairs, mostly from liquid drops on ceramics or glass and then raised by 28% (the median by which the solid metals' calculated surface energies exceed their liquids' measured surface tensions), and were 0.76 J/m² too high on average, most of all on nitrides, SiC and diamond, and their differences were worse than predicting none (1.04 against 0.54 J/m²). The dipole is unchecked. Where two metals' barriers were calculated to differ by 0.65 eV or more, the measured difference was typically a third of that, so a ranking of metals is the calculation's, and may not hold in real contacts. The 25 electron barriers that were calculated at 0.6 eV or less, with 1.5 eV or more for holes, were 0.5 eV too low on average. About a fifth of the library was added after this comparison: most of its magnets, ordered alloys and semimetals, every crystal of over 24 atoms, and those with Pr, Nd or a noble gas. Eleven electron barriers with those metals, seven of them Cr's, were then 0.77 eV off, or 0.43 without Cr on BN, which was 2.2 eV too low. Three more were stopped unfinished.", "properties": {"electron barrier": {"bar": "missed, with an error in a change of substrate of 0.63 eV, against a bar of 0.40 and 1.31 for predicting no change", "least_change_taken_as_resolved": "0.65 eV"}, "hole barrier": {"bar": "missed, with an error in a change of substrate of 0.80 eV, against a bar of 0.40 and 1.71 for predicting no change", "least_change_taken_as_resolved": "0.8 eV"}}, "failed": {"a barrier's change between two metals on one substrate": "an error of 0.44 eV, against a bar of 0.40 and 0.38 for predicting no change", "work of separation": "an error in a change of 1.04 J/m², against a bar of 0.45 and 0.54 for predicting no change"}}, "known_limit": "Against measurements of liquid metals on crystals with a gap, this method's works of separation did worse than predicting no change. They are those of ideal, clean faces, and can be many times the measured ones, above all on diamond, SiC and nitrides.", "warnings": ["Nothing tests how far the two crystals would react in time, or whether this interface could be grown. Other faces, endings or oxygen contents can give very different values."], "caution": "Some of these results are doubtful; see the notes after them.", "substrate": {"formula": "WO3", "space_group": "P4/nmm", "lattice_lengths_A": [5.302, 5.302, 3.92], "face": "(001)", "cells_in_the_ending": 1, "outer_planes_before_relaxing": "O, WO₄ at 2.0 Å, W at 2.3 Å (the cut goes through a plane of O₂, and leaves it partly filled, with O)", "on_the_relaxed_bare_face": "each element's outermost atom lies at a depth of 0.0 Å for O and 1.7 Å for W", "hse06_gap_eV": 1.66, "r2scan_rvv10_gap_without_spin_orbit_coupling_eV": 0.94, "spin_orbit_coupling_included": true, "bare_ionisation_energy_eV": 8.54, "bare_electron_affinity_eV": 6.88}, "film": {"formula": "Pt", "space_group": "Fm-3m", "lattice_lengths_A": [3.935, 3.935, 3.935], "face": "(100)", "cells_in_the_ending": 1, "outer_planes_before_relaxing": "Pt, Pt at 2.0 Å", "note": "The lattice lengths are the unstrained crystal's, and the bare levels the strained film's.", "bare_work_function_eV": 5.76}, "fit": "4 cells of Pt(100) on 1 of WO₃(001), with [01-1] along [100], in 28.1 Å² and 72 atoms; the film is strained by −4.7% and −4.7% in the plane and +6.3% along its normal", "values": {"electron_barrier_eV": -0.29, "hole_barrier_eV": 1.96, "work_of_separation_J_per_m2": 0.71, "shortest_distance_across_A": 2.01, "interface_dipole_eV": -0.82}, "standard_errors": {"electron_barrier_eV": 0.29, "hole_barrier_eV": 0.29, "interface_dipole_eV": 0.29}, "definitions": {"electron_barrier_eV": "The substrate's conduction edge less the Fermi level.", "hole_barrier_eV": "The Fermi level less the substrate's valence edge.", "work_of_separation_J_per_m2": "The energy to part the interface into two relaxed slabs, with the film still strained.", "shortest_distance_across_A": "The shortest distance between an atom of the substrate and one of the film.", "interface_dipole_eV": "How far joining raises the film's levels against the substrate's, from where a common vacuum level puts them.", "standard_errors": "Rough allowances for tied endings, a field in a slab, charge in r²SCAN's bands or a semimetal's gap on the k-mesh. They aren't statistical, and leave out the method's own error."}, "search": ["the learned potential PET-MAD, with D3's dispersion, relaxed 32 placings, and has a work of separation of 0.65 J/m² for this one", "WO₃ ends, before relaxing and in one cell of its face, in O, WO₄ at 2.0 Å, W at 2.3 Å (the cut goes through a plane of O₂, and leaves it partly filled, with O)"], "other_endings": [], "bonding": "shortest distance across 2.01 Å (Pt–O, the film's atom first); contacts within 1.17 times their covalent radii and 0.7 Å of both atoms' shortest: Pt–O 3.6 per nm² at 2.01 Å", "structure": {"cell_A": [[5.302, 0.0, 0.0], [0.0, 5.302, 0.0], [0.0, 0.0, 50.4]], "symbols": "O W O O O O W O O W O O O O W O O W O O O O W O O W O O O O W O O W O O O O W O O W O O O O W O Pt Pt Pt Pt Pt Pt Pt Pt Pt Pt Pt Pt Pt Pt Pt Pt Pt Pt Pt Pt Pt Pt Pt Pt", "substrate_atoms": 48, "positions_from_the_learned_potential_A": [[5.3, 2.65, 7.0], [0.01, 2.65, 8.69], [3.95, 1.3, 8.96], [1.35, 1.3, 8.96], [1.35, 4.01, 8.95], [3.94, 4.0, 8.95], [2.66, 0.0, 9.38], [5.3, 2.66, 11.01], [2.65, 5.3, 11.1], [0.0, 2.65, 12.77], [3.98, 1.33, 13.02], [1.33, 1.33, 13.02], [1.33, 3.98, 13.02], [3.98, 3.98, 13.02], [2.65, 0.0, 13.28], [0.0, 2.65, 14.93], [2.65, 0.0, 15.03], [0.0, 2.65, 16.69], [3.98, 1.33, 16.94], [1.33, 1.33, 16.94], [1.33, 3.98, 16.94], [3.98, 3.98, 16.94], [2.65, 0.0, 17.2], [0.0, 2.65, 18.85], [2.65, 0.0, 18.95], [0.0, 2.65, 20.61], [3.98, 1.33, 20.86], [1.33, 1.33, 20.86], [1.33, 3.98, 20.86], [3.98, 3.98, 20.86], [2.65, 0.0, 21.12], [0.0, 2.65, 22.77], [2.65, 0.0, 22.87], [0.0, 2.65, 24.53], [3.98, 1.33, 24.78], [1.33, 1.33, 24.78], [1.33, 3.98, 24.78], [3.98, 3.98, 24.78], [2.65, 5.3, 25.1], [5.29, 2.67, 26.79], [2.66, 5.3, 26.86], [0.0, 2.65, 28.5], [3.99, 1.36, 28.9], [1.3, 1.35, 28.9], [1.3, 3.96, 28.91], [4.0, 3.96, 28.93], [2.66, 5.3, 29.12], [2.65, 0.02, 30.86], [1.44, 1.23, 43.4], [0.12, 2.56, 41.35], [1.45, 1.23, 39.27], [0.16, 2.51, 37.19], [1.48, 1.2, 35.14], [0.39, 2.29, 32.94], [4.1, 1.23, 43.4], [2.77, 2.56, 41.35], [4.1, 1.23, 39.27], [2.81, 2.57, 37.18], [4.11, 1.23, 35.0], [3.07, 2.93, 32.96], [1.44, 3.88, 43.4], [0.12, 5.21, 41.35], [1.45, 3.88, 39.27], [0.1, 5.17, 37.18], [1.44, 3.87, 35.0], [5.04, 4.91, 32.96], [4.1, 3.88, 43.4], [2.77, 5.21, 41.35], [4.1, 3.88, 39.27], [2.75, 5.23, 37.18], [4.1, 3.88, 35.22], [2.35, 0.32, 32.85]], "relaxed_positions_A": [[5.3, 2.65, 7.0], [0.01, 2.65, 8.69], [3.95, 1.3, 8.96], [1.35, 1.3, 8.96], [1.35, 4.01, 8.95], [3.94, 4.0, 8.95], [2.66, 0.0, 9.38], [5.3, 2.66, 11.01], [2.65, 5.3, 11.1], [0.0, 2.65, 12.77], [3.98, 1.33, 13.02], [1.33, 1.33, 13.02], [1.33, 3.98, 13.02], [3.98, 3.98, 13.02], [2.65, 0.0, 13.28], [0.0, 2.65, 14.93], [2.65, 0.0, 15.03], [0.0, 2.65, 16.69], [3.98, 1.33, 16.94], [1.33, 1.33, 16.94], [1.33, 3.98, 16.94], [3.98, 3.98, 16.94], [2.65, 0.0, 17.2], [0.0, 2.65, 18.85], [2.65, 0.0, 18.95], [0.0, 2.65, 20.61], [3.98, 1.33, 20.86], [1.33, 1.33, 20.86], [1.33, 3.98, 20.86], [3.98, 3.98, 20.86], [2.65, 0.0, 21.12], [0.0, 2.65, 22.77], [2.65, 0.0, 22.87], [0.0, 2.65, 24.53], [3.98, 1.33, 24.78], [1.33, 1.33, 24.78], [1.33, 3.98, 24.78], [3.98, 3.98, 24.78], [2.65, 5.3, 25.06], [5.28, 2.67, 26.69], [2.66, 5.3, 26.82], [-0.0, 2.65, 28.41], [3.99, 1.36, 28.81], [1.3, 1.35, 28.78], [1.3, 3.96, 28.81], [4.0, 3.96, 28.85], [2.65, 5.3, 29.0], [2.6, 0.05, 30.74], [1.53, 1.15, 43.32], [0.2, 2.47, 41.28], [1.53, 1.15, 39.19], [0.25, 2.43, 37.09], [1.53, 1.15, 35.02], [0.41, 2.26, 32.83], [4.18, 1.15, 43.32], [2.86, 2.47, 41.28], [4.18, 1.15, 39.19], [2.89, 2.49, 37.09], [4.17, 1.13, 34.93], [3.09, 2.93, 32.81], [1.53, 3.8, 43.32], [0.2, 5.12, 41.28], [1.53, 3.8, 39.19], [0.19, 5.09, 37.09], [1.54, 3.81, 34.93], [5.03, 4.88, 32.81], [4.18, 3.8, 43.32], [2.86, 5.12, 41.28], [4.18, 3.8, 39.19], [2.84, 5.14, 37.08], [4.2, 3.77, 35.08], [2.34, 0.32, 32.71]], "largest_force_eV_per_A": 0.039}, "notes_on_the_results": {"warnings": ["Alone, the slab of WO₃ carries a field, by which its bare levels were moved 0.13 eV.", "WO₃'s bare levels, and so the dipole, are those of its partly filled plane, and may be far from a real surface's. So may the line-up, where the crystals hardly bond.", "The Fermi level has reached r²SCAN's own conduction band, whose carriers hold it back, so the barriers are less sure. The edges are read just behind the relaxed atoms.", "A negative barrier's size isn't reliable, since the edges were corrected after the charge had settled, and the k-mesh misses the band's extremum. It means that there is little or no barrier, and that the other is about the gap."]}, "run_times": ["structure search with the learned potential PET-MAD and D3 (72 atoms): 174 s on 16 vCPUs (AMD EPYC).", "r²SCAN+rVV10 potentials and edges of a bulk crystal in our DFT code (8 atoms): 8 s on 16 vCPUs (Intel Xeon).", "HSE06 band edges of a bulk crystal in our DFT code (8 atoms): 5 s on 16 vCPUs (AMD EPYC).", "r²SCAN+rVV10 relaxation of a slab in our DFT code, 3 runs (24 to 72 atoms): 87 to 310 s each on 16 vCPUs (AMD EPYC, Intel Xeon).", "r²SCAN+rVV10 single point of a slab in our DFT code, 3 runs (24 to 72 atoms): 24 to 114 s each on 16 vCPUs (AMD EPYC, Intel Xeon)."]}